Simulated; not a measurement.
{"formula": "Sr2Ti7O16", "space_group": "R-3", "property": "effective masses", "method": {"name": "r²SCAN without spin–orbit coupling or phonons, as the bare bands' conductivity masses, averaged over each edge's carriers at 300 K", "program": "The DFT code and BoltzTraP2 26.3.1"}, "notes": ["A carrier's mass is the harmonic mean over directions.", "The distance to the next band is the least at one k-point, among the states within 0.1 eV of the edge.", "Coordinates of k are in the reciprocal axes of the conventional cell.", "The remaining notes are on the crystal's structure and ground state.", "The gap in r²SCAN is typically 20 to 30% too narrow, by our tests."], "caution": "Some of these results are doubtful; see the notes after them.", "structure": {"cell": {"a": 6.094, "c": 25.025}, "sites": [["Sr", "6c", 0, 0, 0.3333], ["Ti", "3a", 0, 0, 0], ["Ti", "18f", 0.0007, 0.3731, 0.8831], ["O", "6c", 0, 0, 0.2323], ["O", "6c", 0, 0, 0.4322], ["O", "18f", 0.0059, 0.2698, 0.9551], ["O", "18f", 0.0171, 0.2837, 0.1373]], "relaxed_in": "r²SCAN", "starting_structure": "a guess, made by putting other elements into a known structure and scaling its cell"}, "values": {"electron_mass_mₑ": 7.0, "electron_masses_by_direction_mₑ": {"in the ab plane": 12, "along c": 3.9}, "electron_density_of_states_mass_mₑ": 18, "effective_density_of_conduction_states_at_300_K_per_cm3": 1.9e+21, "conduction_bottom_at": "near k = (0.33, −0.05, 1.44)", "distance_to_the_next_conduction_band_eV": 0.0, "hole_mass_mₑ": 3.3, "hole_masses_by_direction_mₑ": {"in the ab plane": 2.8, "along c": 5.2}, "hole_density_of_states_mass_mₑ": 5.0, "effective_density_of_valence_states_at_300_K_per_cm3": 2.8e+20, "valence_top_at": "zone-boundary point k = (0, 0, 1.5)", "distance_to_the_next_valence_band_eV": 0.0}, "ground_state": {"method": "r²SCAN", "program": "dft", "energy_above_hull_meV_per_atom": 69, "magnetic_order": "none"}, "notes_on_the_results": {"on_the_method": {"known_error": "We have no test on bands as narrow as its electrons' and holes', whose masses depend strongly on the functional, and whose real carriers often hop as small polarons."}}, "run_times": {"this_property": ["r²SCAN single point with band energies, 5 runs (25 atoms, 49 k-points): from 5 s (bands at 35 k-points) to 32 s (bands at 320 k-points) on 16 vCPUs, summing to 1.8 min.", "r²SCAN single point with band energies, 2 runs (25 atoms, 49 k-points): 16 s (bands at 1 k-point) and 23 s (bands at 14 k-points) on 4 vCPUs (Intel Xeon).", "BoltzTraP2, band interpolation and Boltzmann transport (25 atoms, 11 bands, 546 irreducible k-points): 24 s on 4 vCPUs (AMD EPYC).", "Together these used 33 vCPU-minutes."]}}